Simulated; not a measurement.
{"subject": "Segregation of Ge to the Σ3 (110) twist boundary of Mo (bcc)", "series": ["Guests at the Σ3 (110) twist boundary of Mo (bcc), in which the guest changes", "Ge at the grain boundaries of Mo (bcc), in which the boundary changes", "Ge at the Σ3 (110) twist boundary of bcc metals, in which the host changes"], "method": "Plane-wave PAW r²SCAN, at a cutoff of 450 eV, with no spin–orbit coupling, zero-point energy or entropy. The periodic cell has 156 sites and one guest for every 0.84 nm² of the boundary, 9.5 Å from its images. Its size is fixed, and its second boundary, whose atoms are held, is 15.6 Å away. The learned potential PET-MAD proposed forms at the boundary from 27 starts. r²SCAN relaxed 7 of those forms, mostly the likeliest to be lowest. The perfect crystal, in a cell of 128 sites, was searched likewise. The starts had the guest both on sites and in holes, and an atom that it replaces goes to the perfect crystal. The boundary has more symmetry than the whole cell, so some of the forms that were relaxed may be near copies. Only the lowest of any that match is listed. A guest beside a vacancy wasn't tried, and a large one may lie lower there. Relaxations ran to 0.015 eV/Å, looser than the program's default, on 4 k-points with a Gaussian smearing of 0.25 eV. Each energy is a single point on 23 k-points, at a smearing of 0.15 eV, with a search for lower electronic states, extrapolated to no smearing. In those the program solves a few k-points and interpolates to the rest, which isn't its default, and the search's trials take a coarser mesh. The other cells' meshes are about as dense. The other methods are such single points on r²SCAN's lowest structures, scaled to their own volume of Mo: PBEsol (300 eV, lengths × 0.9932) and RPBE (300 eV, lengths × 1.008). Neighbours are an element's atoms up to 1.25 times as far as its nearest. A segregation energy is a form's energy less that of the guest's lowest form in the perfect crystal, so a negative one means that the boundary binds it. Whether the guest would dissolve or precipitate isn't tested.", "known_errors": "In our tests on 14 cases in metals, twice the area moved the lowest segregation energy by 0.04 eV on average (6% of the mean size, and at most 0.20 eV), and the change in the work of separation by 0.05 eV on average (5% of the mean size, and at most 0.39 eV). Harder searches on other potentials found a form over 0.05 eV lower, in the bulk or at the boundary, in none of 40 random cases, and on the faces in 1 of 40.", "lab_check": "This sort missed its lab check, of segregation energies in metals. Differences between guests' enthalpies in one metal were off by 0.43 eV, or 139% of their measured size. The median of three of our higher-energy boundaries stood for a polycrystal. Ours is the lowest site's energy at 0 K, while a measurement is made hot, and averages over many sites.", "clean_boundary": {"method": "r²SCAN", "crystal": "bcc", "sigma": 3, "disorientation_deg": 60.0, "energy_J_m2": 0.673, "excess_volume_A": 0.07, "work_of_separation_J_m2": 5.39, "roomiest_hole_radius_A": 1.93, "roomiest_hole_radius_in_the_bulk_A": 1.76, "repeat_in_coincidence_cells": 1, "found_by": "A search of 2,604 trials on interatomic potentials, ranked by the learned PET-MAD, varied the grains' slide, the boundary's number of atoms and its repeat, at the crystal's composition. r²SCAN relaxed the lowest candidates, and this is the lowest of those that ended soundly, or the simplest that ties with it."}, "in_the_perfect_crystal": [{"form": "in place of Mo", "r²SCAN": {"site_without_the_guest": {"neighbours": "14 Mo at a mean 2.91 Å", "Voronoi_volume_A3": 15.6}, "guest_to_neighbours_A": {"Mo": [2.75, 2.75, 2.75, 2.75, 2.76, 2.76, 2.76, 2.76, 3.12, 3.12, 3.12, 3.12, 3.12, 3.12]}, "guest_Voronoi_volume_A3": 15.9, "largest_move_of_the_host_A": 0.03, "guest_Bader_charge_e": -0.57}}], "at_the_boundary": [{"form": "in place of Mo, 1.2 Å from the plane", "r²SCAN": {"site_without_the_guest": {"neighbours": "13 Mo at a mean 2.89 Å", "Voronoi_volume_A3": 15.8}, "guest_to_neighbours_A": {"Mo": [2.69, 2.69, 2.71, 2.71, 2.74, 2.74, 2.8, 2.82, 3.03, 3.1, 3.11, 3.16, 3.16]}, "guest_Voronoi_volume_A3": 15.8, "largest_move_of_the_host_A": 0.05, "guest_Bader_charge_e": -0.59, "segregation_energy_eV": -0.19}}, {"form": "in place of Mo, 1.2 Å from the plane", "r²SCAN": {"site_without_the_guest": {"neighbours": "13 Mo at a mean 2.89 Å", "Voronoi_volume_A3": 15.8}, "guest_to_neighbours_A": {"Mo": [2.69, 2.69, 2.7, 2.71, 2.74, 2.74, 2.79, 2.81, 3.02, 3.08, 3.1, 3.19, 3.24]}, "guest_Voronoi_volume_A3": 15.8, "largest_move_of_the_host_A": 0.07, "guest_Bader_charge_e": -0.6, "segregation_energy_eV": -0.17}}, {"form": "in place of Mo, 1.1 Å from the plane (the roomiest site)", "r²SCAN": {"site_without_the_guest": {"neighbours": "14 Mo at a mean 2.93 Å", "Voronoi_volume_A3": 16.1}, "guest_to_neighbours_A": {"Mo": [2.73, 2.73, 2.74, 2.74, 2.76, 2.78, 2.78, 2.8, 3.09, 3.1, 3.13, 3.17, 3.18, 3.28]}, "guest_Voronoi_volume_A3": 16.1, "largest_move_of_the_host_A": 0.08, "guest_Bader_charge_e": -0.57, "segregation_energy_eV": 0.01}}, {"form": "in place of Mo, 3.4 Å from the plane (the tightest site)", "r²SCAN": {"site_without_the_guest": {"neighbours": "14 Mo at a mean 2.90 Å", "Voronoi_volume_A3": 15.5}, "guest_to_neighbours_A": {"Mo": [2.73, 2.73, 2.75, 2.75, 2.75, 2.75, 2.76, 2.76, 3.05, 3.06, 3.12, 3.12, 3.14, 3.14]}, "guest_Voronoi_volume_A3": 15.7, "largest_move_of_the_host_A": 0.06, "guest_Bader_charge_e": -0.55, "segregation_energy_eV": 0.08}}], "lowest_form": {"segregation_energy_eV": {"r²SCAN": -0.19, "PBEsol": -0.16, "RPBE": -0.17}, "agreement": "The methods agree on the sign. In r²SCAN, PBEsol and RPBE the boundary binds the guest. They span 0.03 eV, or 16% of the largest."}, "cohesion": {"method": "The cell is parted at the weakest cut that was found for the clean boundary (others may be as weak) by 13 Å of vacuum, with a dipole correction, and relaxed. The change in the work of separation is the guest's energy on the faces less that in its lowest form at the boundary (Rice and Wang's measure), so a positive one strengthens it and a negative one embrittles it. This is ideal brittle parting, with no plasticity, and it matters only as far as the guest gathers there. r²SCAN relaxed 2 of the potential's forms on the faces.", "lab_check": "This sort passed its lab check, of the sign of a guest's effect on cohesion in metals. Most of those measurements are loose, and the size of the change is unchecked.", "with_the_guest_in_its_lowest_form_on_or_just_under_either_face": {"form": "in place of Mo, 0.2 Å beyond the outermost plane of a face", "r²SCAN": {"site_without_the_guest": {"neighbours": "10 Mo at a mean 2.86 Å"}, "guest_to_neighbours_A": {"Mo": [2.74, 2.74, 2.76, 2.76, 2.83, 2.83, 3.15, 3.15, 3.17, 3.17]}, "largest_move_of_the_host_A": 0.04, "guest_Bader_charge_e": -0.59, "change_in_work_function_eV": -0.04, "segregation_energy_eV": -1.63}, "change_in_work_of_separation_eV_per_guest": {"r²SCAN": -1.44, "PBEsol": -1.39, "RPBE": -1.38}, "at_this_coverage": {"r²SCAN": {"J_m2": -0.27, "percent_of_the_clean_work": -5.1}}, "agreement": "The methods agree on the sign. In r²SCAN, PBEsol and RPBE it lowers the work of separation of the boundary. They span 0.06 eV, or 4% of the largest."}, "with_the_guest_left_where_that_cut_finds_it": "the same form"}, "structure": {"about": "The lowest form at the boundary, relaxed in r²SCAN, in Å, from the guest outwards. The boundary is normal to z.", "cell": [[7.718, 5.457, 0.0], [-7.718, 5.457, 0.0], [-1.294, -1.03, 29.101]], "atoms": "Ge 0.00 0.00 0.00; Mo -1.32 -0.09 2.35; Mo 2.54 0.88 0.04; Mo 1.26 -0.95 -2.20; Mo -1.35 0.88 -2.18; Mo -0.04 2.73 0.04; Mo -0.03 -2.74 0.03; Mo -2.63 -0.95 0.11; Mo 1.25 -1.00 2.33; Mo 1.22 1.77 -2.13; Mo -1.33 -1.83 -2.13; Mo 2.50 -1.85 0.04; Mo 1.24 1.74 2.32; Mo -2.61 1.78 0.10; Mo -1.34 2.66 2.41; Mo -1.34 -2.83 2.41; Mo 3.82 -0.02 -2.15; Mo -0.05 -0.03 -4.39; Mo 2.51 3.61 0.04; Mo -1.33 3.62 -2.15; Mo 1.24 -3.67 -2.16; Mo -3.91 -0.03 -2.15; Mo 1.24 -3.73 2.34; Mo 3.82 0.79 2.41; Mo -3.89 0.79 2.42; Mo -0.05 0.81 4.59; Mo 3.82 -1.94 2.41; Mo -3.89 -1.94 2.40; Mo -0.04 -1.92 4.59; Mo 2.53 0.88 -4.39; Mo -0.05 2.70 -4.38; Mo 3.82 2.70 -2.16; Mo 1.24 4.53 -2.16; Mo -0.05 -2.76 -4.38; Mo -2.62 -0.94 -4.38; Mo 5.10 -0.95 0.12; Mo -3.90 2.71 -2.15; Mo 2.52 -0.10 4.60; Mo -5.20 0.88 0.05; Mo -2.61 -1.02 4.60; Mo 2.53 -1.85 -4.38; Mo -2.62 1.79 -4.37; Mo 5.11 1.77 0.11; Mo -2.61 1.71 4.60; Mo -0.04 3.54 4.60; Mo 2.52 2.63 4.58; Mo 2.52 -2.82 4.60; Mo 2.52 3.59 -4.37; Mo -2.62 -3.75 4.61; Mo -0.04 -4.65 4.60; Mo 5.10 -0.94 -4.37; Mo 1.24 -0.94 -6.61; Mo 6.38 0.88 -2.15; Mo -1.33 0.88 -6.61; Mo 6.38 -0.09 2.40; Mo -5.19 0.88 -4.38; Mo -5.19 -0.10 4.60; Mo -1.33 -0.10 6.82; Mo 5.10 -1.01 4.62; Mo 5.11 1.80 -4.36; Mo 1.24 1.79 -6.61; Mo -6.48 -0.99 2.34; Mo -0.05 5.43 -4.38; Mo -1.33 -1.85 -6.61; Mo 1.24 -1.01 6.81; Mo 1.24 1.72 6.81; Mo -1.33 2.63 6.82; Mo -1.33 -2.82 6.82; Mo 3.82 -0.03 -6.60; Mo -1.33 3.61 -6.61; Mo 1.24 -3.67 -6.60; Mo -3.90 -0.03 -6.60; Mo 7.68 0.00 0.04; Mo 3.81 0.81 6.82; Mo 1.24 -3.74 6.81; Mo -3.90 0.80 6.82; Mo 3.81 -1.93 6.82; Mo -3.91 -1.92 6.82; Mo 3.82 2.70 -6.61; Mo 1.24 4.52 -6.61; Mo -3.90 2.70 -6.62; Mo -0.04 -0.03 -8.84; Mo -0.04 0.81 9.06; Mo 6.38 0.88 -6.61; Mo 2.53 0.87 -8.84; Mo -0.04 2.70 -8.84; Mo -0.04 -1.92 9.06; Mo -0.04 -2.76 -8.84; Mo -2.61 -0.94 -8.84; Mo 6.39 -0.10 6.82; Mo 2.53 -1.85 -8.84; Mo -2.62 1.79 -8.84; Mo 2.52 -0.10 9.05; Mo -6.48 -1.01 6.81; Mo -2.62 -1.01 9.05; Mo -2.62 1.72 9.05; Mo -0.04 3.54 9.06; Mo 2.52 2.63 9.05; Mo 2.52 -2.83 9.05; Mo 2.53 3.60 -8.84; Mo -2.62 -3.74 9.05; Mo -0.05 -4.65 9.06; Mo 5.10 -0.94 -8.85; Mo -5.19 0.87 -8.84; Mo 5.10 1.79 -8.84; Mo -0.04 5.43 -8.84; Mo -5.19 -0.10 9.05; Mo 5.10 -1.01 9.05; Mo 1.25 -0.94 -11.06; Mo -1.33 0.87 -11.07; Mo 1.24 1.78 -11.05; Mo -1.33 -1.85 -11.07; Mo -1.33 -0.10 11.27; Mo 1.24 -1.00 11.27; Mo 1.24 1.72 11.27; Mo -1.33 2.63 11.27; Mo -1.33 -2.83 11.27; Mo 3.82 -0.03 -11.07; Mo 1.25 -3.67 -11.05; Mo -1.33 3.60 -11.07; Mo -3.90 -0.03 -11.07; Mo 3.81 0.81 11.26; Mo 1.24 -3.73 11.27; Mo -3.91 0.81 11.26; Mo 1.25 4.51 -11.06; Mo 3.82 2.70 -11.07; Mo -3.90 2.70 -11.07; Mo 3.81 -1.92 11.26; Mo -3.91 -1.92 11.26; Mo 6.39 0.87 -11.07; Mo 6.39 -0.10 11.27; Mo -6.48 -1.00 11.27; Mo -0.03 -0.02 -13.27; Mo 2.52 0.86 -13.26; Mo -0.03 2.71 -13.27; Mo -0.03 -2.75 -13.27; Mo -0.05 0.80 13.54; Mo -2.61 -0.93 -13.33; Mo 2.52 -1.87 -13.26; Mo -0.05 -1.93 13.54; Mo -2.61 1.80 -13.33; Mo 2.53 -0.10 13.47; Mo -2.63 -0.99 13.47; Mo -2.63 1.74 13.47; Mo 2.53 2.62 13.47; Mo 2.52 3.58 -13.26; Mo -0.05 3.53 13.54; Mo 2.53 -2.83 13.47; Mo -2.63 -3.72 13.47; Mo -5.20 0.86 -13.26; Mo 5.10 -0.93 -13.33; Mo -0.05 -4.66 13.54; Mo -0.03 5.44 -13.27; Mo 5.10 1.80 -13.33; Mo 5.09 -0.99 13.47; Mo -5.18 -0.10 13.47"}, "run_times": ["relaxations with the learned potential PET-MAD, which propose the guest's sites, 3 runs (128 to 156 atoms): 67 to 90 s each on 16 vCPUs (Intel Xeon).", "r²SCAN relaxation, 13 runs (128 to 156 atoms): 168 to 1,458 s each on 8 vCPUs (AMD EPYC, Intel Xeon).", "r²SCAN single point, with a search for lower electronic states, in the DFT code, 10 runs (128 to 156 atoms): 340 to 2,567 s each on 16 vCPUs (AMD EPYC, Intel Xeon).", "PBEsol stresses of the perfect crystal, for its lattice, in the DFT code (1 atoms): 5 s on 16 vCPUs (AMD EPYC).", "PBEsol single point, with a search for lower electronic states, in the DFT code, 3 runs (128 to 156 atoms): 28 to 31 s each on one H100.", "PBEsol single point, with a search for lower electronic states, in the DFT code (128 atoms): 144 s on 16 vCPUs (AMD EPYC).", "RPBE stresses of the perfect crystal, for its lattice, in the DFT code (1 atoms): 4 s on 16 vCPUs (AMD EPYC).", "RPBE single point, with a search for lower electronic states, in the DFT code, 2 runs (128 atoms): 100 to 253 s each on 16 vCPUs (AMD EPYC).", "PBEsol single point, with a search for lower electronic states, in the DFT code, 2 runs (156 atoms): 25 to 29 s each on one H200.", "RPBE single point, with a search for lower electronic states, in the DFT code, 2 runs (156 atoms): 25 to 39 s each on one H100.", "RPBE single point, with a search for lower electronic states, in the DFT code, 2 runs (156 atoms): 22 to 30 s each on one H200.", "r²SCAN relaxation (156 atoms): 14 s on one H200.", "r²SCAN relaxation, 3 runs (156 to 157 atoms): 16 to 27 s each on one H100.", "r²SCAN single point, with a search for lower electronic states, in the DFT code (156 atoms): 82 s on one H200.", "r²SCAN single point, with a search for lower electronic states, in the DFT code (156 atoms): 94 s on one H100."]}